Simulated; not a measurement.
{"formula": "CaGa6", "space_group": "P4/mmm", "property": "Bader charges", "method": {"name": "r²SCAN, with Bader's analysis of the density", "program": "our DFT code", "known_error": "In our tests on over 100 crystals, our DFT code's and VASP's mean charges of an element differed by 0.01 e in the median, and by about 0.3 e at most, in perchlorates, where our DFT code's match a calculation with all the electrons."}, "notes": ["Sites are numbered by element in the order of the structure's list, and are given only where an element's atoms differ by 0.05 e or more.", "A Bader charge is not an oxidation state: in a salt it's usually smaller, and in an alloy it also counts how the atoms share the space.", "Our own script averages the atoms' charges, and gives any maximum of the density on a bond between two like atoms of a non-metal or metalloid to those atoms.", "Electrons between the atoms, as in an electride, count as an atom's unless the density has a maximum there."], "structure": {"cell": {"a": 4.263, "c": 7.665}, "sites": [["Ca", "1a", 0, 0, 0], ["Ga", "2h", 0.5, 0.5, 0.1598], ["Ga", "4i", 0, 0.5, 0.3402]], "relaxed_in": "r²SCAN", "starting_structure": "a guess, made by putting other elements into another crystal's structure, and relaxing or resizing it with learned potentials"}, "values": {"mean_charges_e": {"Ca": 1.38, "Ga": -0.23}, "charges_of_unlike_sites_e": {"Ga1": -0.49, "Ga2": -0.1}, "mean_basin_volumes_Å3": {"Ca": 14.5, "Ga": 20.8}}, "ground_state": {"method": "r²SCAN", "program": "our DFT code", "energy_above_hull_meV_per_atom": 14, "magnetic_order": "none"}, "run_times": {"this_property": ["Our DFT code, r²SCAN single point with Bader charges (7 atoms, 640 k-points): 18 s on 4 vCPUs (AMD EPYC)."]}}